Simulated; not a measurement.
{"formula": "YV2Ir2", "space_group": "I4/mmm", "property": "magnetic ground state among collinear orders", "method": {"name": "r²SCAN", "program": "dft", "known_error": "On metals of V to Ni other than oxides and halides in our tests, it told rightly whether a magnet has a net moment or is an antiferromagnet in 82 of 96, made strong magnets' net moments 14% too large on average, and gave moments to 13 of 22 that have no magnetic order. Its competing phases and elements may have used any of our builds. Put on one zero, their energies agreed within 0.13 meV per atom in nine of ten, but about one magnetic run in fifty ended in another state."}, "notes": ["The moments are spins alone, and a site's is that within a sphere whose radius is about 0.4 of its atom's shortest bond.", "The values with spin–orbit coupling rest on a further run, with no atom moved and the spins started along c. All the others leave it out.", "Plain r²SCAN's moments in the antiferromagnetic metals that we tested were about right where the measured ones are large, but 1 to 2 μB too high where those are about 2 μB or less. Plain r²SCAN also gives moments, small or large, to many metals that have no magnetic order."], "caution": "Some of these results are doubtful; see the notes after them.", "structure": {"cell": {"a": 4.192, "c": 10.237}, "sites": [["Y", "2a", 0, 0, 0], ["V", "4d", 0, 0.5, 0.25], ["Ir", "4e", 0, 0, 0.3729]], "relaxed_in": "r²SCAN", "starting_structure": "a guess, made by putting other elements into a known structure and scaling its cell"}, "values": {"magnetic_order": "antiferromagnetic", "kind_of_order_is_decided_in_this_method": true, "net_moment_μB_per_formula_unit": 0.0, "site_moments_μB": {"V": [0.63, -0.63]}, "with_spin_orbit": {"sizes_of_spin_moments_μB": {"V": 0.57}}, "without_it_on_the_same_k_points": {"sizes_of_spin_moments_μB": {"V": 0.64}}, "list_of_orders": [{"order": "the ground state's order (spins opposed in all of the V–V pairs at 2.96 Å and none at 5.12 Å)", "energy_meV_per_magnetic_atom": -8.1}, {"order": "spins opposed in all of the V–V pairs at 2.96 Å and all at 5.12 Å (0.4 μB on V)", "energy_meV_per_magnetic_atom": -1.2}, {"order": "no moments", "energy_meV_per_magnetic_atom": 0}]}, "ground_state": {"method": "r²SCAN", "program": "dft", "energy_above_hull_meV_per_atom": 89}, "notes_on_the_results": {"notes": ["By their coarse meshes of k-points, the list's energies can be several meV off.", "Spins are opposed in all of the V–V pairs at 2.96 Å and in none at 4.19 Å. The spins form alternating (100) layers, 2.1 Å apart. Only some starts reach its moments, and DFT often gives such a metal moments that the real one lacks, so this one's may not be real.", "This is the lowest state found from 11 collinear starts. The list's distances and energies, per V, are from rougher runs with fewer k-points, on the structure relaxed from parallel spins. With the two compared states relaxed and with the full k-points, this state lies 7.7 meV per V below the state without moments."]}}